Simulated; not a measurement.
{"material": "amorphous Si₄₆La₄₁Ta₁₃ oxide", "family": "silicate, aluminate and oxynitride glasses", "design": {"Al": 0, "Mg": 0, "Sr": 0, "La": 41, "Y": 0, "Sc": 0, "Ta": 13, "Ti": 0, "nitrogen": 0}, "nominal_atomic_percent": {"Si": 16.08, "La": 14.34, "Ta": 4.54, "O": 65.03}, "method": "One small cell of this glass, which a learned potential quenched from the melt. r²SCAN in the DFT code relaxed the atoms without spin, in a cell whose volume the potential had set, and HSE06 was run on the result. A gap lies between a cell's highest filled and lowest empty levels at Γ, so tail and defect states count. The formation energy is from the elements' crystals and O₂ and N₂ molecules, with no correction. The quench is many orders of magnitude faster than any real melt's, and the glass has no hydrogen or pores, so a deposited film may be denser or lighter. This composition may crystallise or unmix when it is really melted.", "check_against_measurements": "None of these values has been checked against measurements.", "atoms_in_the_cell": {"La": 12, "O": 54, "Si": 13, "Ta": 4}, "shows_crystalline_order": false, "formation_energy_ev_per_atom": -3.28, "r2scan_gap_ev": 4.278, "hse06_gap_ev": 5.463, "relaxation": {"converged": true, "steps": 10, "energy_change_ev": -0.251, "largest_force_left_ev_per_angstrom": 0.036}, "structure_from_the_learned_potential": {"cubic_cell_side_angstrom": 10.691, "positions_angstrom": {"La": [[10.381, 5.725, 3.41], [1.377, 6.002, 8.242], [6.811, 1.518, 9.321], [9.727, 8.939, 6.77], [2.101, 10.165, 8.186], [0.484, 1.241, 1.932], [10.613, 8.528, 0.287], [7.046, 3.071, 2.556], [4.818, 2.193, 5.36], [4.399, 10.07, 0.868], [0.401, 2.545, 5.539], [8.131, 4.099, 6.733]], "O": [[2.323, 6.433, 3.833], [1.241, 9.485, 6.03], [6.994, 8.76, 2.925], [9.279, 1.805, 3.452], [8.898, 2.417, 8.643], [5.833, 3.248, 7.865], [3.493, 10.493, 5.109], [9.37, 5.282, 10.185], [2.715, 2.302, 6.622], [9.889, 9.944, 2.134], [4.051, 4.701, 4.854], [5.778, 6.711, 4.18], [3.922, 9.155, 9.46], [2.186, 1.71, 9.188], [9.19, 4.337, 1.981], [9.732, 4.466, 5.266], [0.781, 8.312, 8.681], [6.813, 1.322, 4.261], [2.265, 9.0, 0.928], [9.215, 7.409, 2.048], [3.796, 6.485, 1.291], [0.178, 0.733, 7.569], [9.536, 7.719, 4.675], [1.24, 0.774, 4.189], [3.893, 6.622, 8.478], [1.872, 9.006, 3.508], [5.791, 4.863, 2.114], [9.51, 6.421, 7.818], [5.255, 5.161, 10.273], [0.823, 3.468, 8.084], [8.765, 10.203, 4.783], [6.616, 9.9, 10.375], [2.824, 1.218, 1.495], [1.002, 6.793, 1.525], [4.425, 8.567, 2.775], [8.257, 7.697, 9.818], [1.867, 5.446, 6.195], [8.728, 1.885, 6.0], [1.597, 3.94, 4.008], [4.631, 2.354, 3.065], [6.123, 8.091, 8.441], [0.024, 0.326, 10.297], [5.724, 9.111, 5.107], [8.155, 9.861, 8.289], [5.231, 0.368, 6.956], [3.95, 8.708, 6.966], [7.856, 3.02, 0.244], [7.226, 5.427, 8.654], [6.555, 4.171, 4.84], [3.556, 3.828, 1.104], [3.333, 4.149, 8.488], [10.542, 2.985, 0.146], [5.226, 1.72, 0.607], [5.633, 5.752, 6.647]], "Si": [[1.921, 10.079, 4.687], [8.369, 1.106, 4.631], [4.512, 8.104, 8.399], [2.398, 2.894, 8.09], [4.689, 9.859, 6.061], [7.269, 8.939, 9.256], [4.006, 2.329, 1.573], [5.686, 8.255, 3.734], [2.459, 5.101, 4.738], [9.208, 3.92, 0.42], [8.551, 6.215, 9.11], [5.523, 5.404, 5.061], [4.608, 5.102, 1.078]], "Ta": [[8.874, 8.797, 3.246], [2.536, 7.604, 2.252], [10.606, 1.818, 9.114], [5.188, 4.972, 8.414]]}}, "structure_relaxed_by_dft": {"cubic_cell_side_angstrom": 10.691, "positions_angstrom": {"La": [[10.456, 5.754, 3.476], [1.398, 6.07, 8.165], [6.862, 1.603, 9.403], [9.716, 9.011, 6.787], [2.136, 10.25, 8.123], [0.462, 1.281, 1.925], [10.6, 8.543, 0.317], [7.07, 3.114, 2.59], [4.819, 2.127, 5.344], [4.443, 10.093, 0.903], [0.346, 2.417, 5.511], [8.191, 4.161, 6.731]], "O": [[2.482, 6.255, 3.632], [1.207, 9.526, 6.02], [7.003, 8.713, 2.934], [9.314, 1.788, 3.518], [8.924, 2.496, 8.646], [5.849, 3.248, 7.854], [3.49, 10.356, 5.043], [9.315, 5.355, 10.256], [2.689, 2.178, 6.631], [9.893, 9.954, 2.16], [4.057, 4.619, 4.958], [5.734, 6.644, 4.153], [3.919, 9.24, 9.458], [2.129, 1.797, 9.183], [9.276, 4.336, 2.046], [9.757, 4.448, 5.255], [0.779, 8.363, 8.66], [6.804, 1.268, 4.195], [2.273, 9.038, 0.951], [9.266, 7.418, 2.071], [3.815, 6.494, 1.129], [0.124, 0.761, 7.58], [9.553, 7.731, 4.694], [1.286, 0.679, 4.089], [3.955, 6.644, 8.608], [1.799, 8.79, 3.558], [5.75, 4.86, 2.105], [9.466, 6.401, 7.862], [5.178, 4.858, 10.27], [0.804, 3.512, 7.975], [8.773, 10.208, 4.821], [6.621, 9.966, 10.415], [2.835, 1.207, 1.45], [1.025, 6.781, 1.442], [4.425, 8.539, 2.775], [8.258, 7.767, 9.829], [1.86, 5.68, 6.083], [8.627, 1.912, 6.02], [1.596, 3.885, 4.132], [4.622, 2.325, 3.068], [6.13, 8.195, 8.452], [10.67, 0.401, 10.318], [5.745, 9.015, 5.123], [8.16, 9.954, 8.333], [5.185, 0.304, 6.896], [3.92, 8.654, 6.987], [7.918, 3.046, 0.306], [7.153, 5.504, 8.731], [6.557, 4.138, 4.859], [3.47, 3.828, 1.187], [3.328, 4.187, 8.308], [10.585, 3.079, 0.119], [5.229, 1.768, 0.604], [5.656, 5.765, 6.648]], "Si": [[1.908, 9.977, 4.628], [8.338, 1.092, 4.654], [4.517, 8.144, 8.444], [2.368, 2.919, 8.023], [4.665, 9.761, 6.032], [7.272, 9.019, 9.284], [3.991, 2.334, 1.582], [5.685, 8.198, 3.72], [2.502, 5.079, 4.724], [9.255, 3.976, 0.476], [8.506, 6.26, 9.162], [5.518, 5.361, 5.088], [4.562, 5.062, 1.081]], "Ta": [[8.885, 8.781, 3.265], [2.557, 7.571, 2.16], [10.622, 1.87, 9.12], [5.207, 4.954, 8.419]]}}, "run_times": ["a learned potential's quench at 7 K/ps in LAMMPS, 4 melts to a run, 4 runs (400 to 403 atoms): 4,229 to 4,302 s each on 4 vCPUs (AMD EPYC).", "a learned potential's quench of 6 small cells in LAMMPS (83 atoms): 186 s on 4 vCPUs (AMD EPYC).", "r²SCAN relaxation, 6 runs (77 to 83 atoms): 43 to 101 s each on 16 vCPUs (AMD EPYC, Intel Xeon).", "r²SCAN single point, 6 runs (77 to 83 atoms): 7 to 13 s each on 16 vCPUs (AMD EPYC, Intel Xeon).", "HSE06 single point, 6 runs (77 to 83 atoms): 16 to 62 s each on 16 vCPUs (AMD EPYC, Intel Xeon)."]}